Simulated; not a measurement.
{"material": "Fm-3m LaBi(100) on Fm-3m GeTe(100)", "family": "metals on semiconductors and insulators", "design": {"substrate": "GeTe Fm-3m", "film": "LaBi", "fit": 1}, "method": "One abrupt interface between two stoichiometric slabs in vacuum, at 0 K, with the film strained to the substrate. Indices are on the axes of each space group's standard setting. Each crystal was relaxed beforehand in r²SCAN+rVV10 in VASP. The learned potential PET-MAD ranked its faces and endings, and with D3 chose the arrangement, and but for magnetic metals and some other magnets set the film's thinning and inner displacements and each slab's far face, which DFT holds as they are. r²SCAN+rVV10 in our DFT code (PAW, 480 eV, dipole correction) relaxed up to 6 Å on each side of the interface, and the same atoms of each slab alone, for up to three pairs of endings. The values are those of the pair with the highest work of separation less the cost of its two cuts, which is the potential's less what the bare slabs gain in DFT. Band edges are those of the unstrained bulk crystals in HSE06, plus any spin–orbit shift from r²SCAN in VASP, lined up by the atoms' potentials in each slab's middle, and followed to the interface along any field there.", "check_against_measurements": {"summary": "The barriers were compared with published measurements on 249 pairs, whatever face was measured and with a pair's two barriers related by its measured gap, and were 0.45 eV off for electrons and 0.53 for holes (root mean square), with the largest misses on wide gaps. Their differences between two substrates under one metal beat predicting none, though for electrons only narrowly without the gaps of over 5 eV, but those between two metals on one substrate didn't: they were 0.44 eV off against 0.38, though 70% of those measured at 0.2 eV or more had the right sign. The works were compared with those of 62 pairs, mostly from liquid drops on ceramics or glass and then raised by 28% (the median by which the solid metals' calculated surface energies exceed their liquids' measured surface tensions), and were 0.76 J/m² too high on average, most of all on nitrides, SiC and diamond, and their differences were worse than predicting none (1.04 against 0.54 J/m²). The dipole is unchecked. Where two metals' barriers were calculated to differ by 0.65 eV or more, the measured difference was typically a third of that, so a ranking of metals is the calculation's, and may not hold in real contacts. The 25 electron barriers that were calculated at 0.6 eV or less, with 1.5 eV or more for holes, were 0.5 eV too low on average. About a fifth of the library was added after this comparison: most of its magnets, ordered alloys and semimetals, every crystal of over 24 atoms, and those with Pr, Nd or a noble gas. Eleven electron barriers with those metals, seven of them Cr's, were then 0.77 eV off, or 0.43 without Cr on BN, which was 2.2 eV too low. Three more were stopped unfinished.", "properties": {"electron barrier": {"bar": "missed, with an error in a change of substrate of 0.63 eV, against a bar of 0.40 and 1.31 for predicting no change", "least_change_taken_as_resolved": "0.65 eV"}, "hole barrier": {"bar": "missed, with an error in a change of substrate of 0.80 eV, against a bar of 0.40 and 1.71 for predicting no change", "least_change_taken_as_resolved": "0.8 eV"}}, "failed": {"a barrier's change between two metals on one substrate": "an error of 0.44 eV, against a bar of 0.40 and 0.38 for predicting no change", "work of separation": "an error in a change of 1.04 J/m², against a bar of 0.45 and 0.54 for predicting no change"}}, "known_limit": "Against measurements of liquid metals on crystals with a gap, this method's works of separation did worse than predicting no change. They are those of ideal, clean faces, and can be many times the measured ones, above all on diamond, SiC and nitrides. Our DFT code often warns that a k-mesh, which is shifted off Γ, lacks the crystal's symmetry. For 107 bulk crystals with that warning, the HSE06 gaps were within 0.1 eV of VASP's. Its effect on the slabs is untested.", "warnings": ["Spin–orbit coupling may close or invert GeTe's gap, which these edges don't allow for, so they may be out by a few tenths of an eV.", "Nothing tests how far the two crystals would react in time, or whether this interface could be grown. Other faces, endings or oxygen contents can give very different values."], "caution": "Some of these results are doubtful; see the notes after them.", "substrate": {"formula": "GeTe", "space_group": "Fm-3m", "lattice_lengths_A": [5.945, 5.945, 5.945], "face": "(100)", "cells_in_the_ending": 1, "outer_planes_before_relaxing": "GeTe, GeTe at 3.0 Å", "on_the_relaxed_bare_face": "each element's outermost atom lies at a depth of 0.0 Å for Te and 0.2 Å for Ge", "hse06_gap_eV": 0.28, "r2scan_rvv10_gap_without_spin_orbit_coupling_eV": 0.12, "spin_orbit_coupling_included": true, "bare_ionisation_energy_eV": 4.31, "bare_electron_affinity_eV": 4.02}, "film": {"formula": "LaBi", "space_group": "Fm-3m", "lattice_lengths_A": [6.63, 6.63, 6.63], "face": "(100)", "cells_in_the_ending": 1, "outer_planes_before_relaxing": "LaBi, LaBi at 3.3 Å", "on_the_relaxed_bare_face": "each element's outermost atom lies at a depth of 0.0 Å for Bi and 0.2 Å for La", "note": "The lattice lengths are the unstrained crystal's, and the bare levels the strained film's.", "bare_work_function_eV": 3.83}, "fit": "4 cells of LaBi(100) on 5 of GeTe(100), with [01-1] along [01-3], in 88.3 Å² and 112 atoms; the film is strained by +0.2% and +0.2% in the plane and +0.2% along its normal", "values": {"electron_barrier_eV": 0.38, "hole_barrier_eV": -0.09, "work_of_separation_J_per_m2": 0.71, "shortest_distance_across_A": 2.88, "interface_dipole_eV": -0.57}, "standard_errors": {"electron_barrier_eV": 0.2, "hole_barrier_eV": 0.2, "interface_dipole_eV": 0.2}, "definitions": {"electron_barrier_eV": "The substrate's conduction edge less the Fermi level.", "hole_barrier_eV": "The Fermi level less the substrate's valence edge.", "work_of_separation_J_per_m2": "The energy to part the interface into two relaxed slabs, with the film still strained.", "shortest_distance_across_A": "The shortest distance between an atom of the substrate and one of the film.", "interface_dipole_eV": "How far joining raises the film's levels against the substrate's, from where a common vacuum level puts them.", "standard_errors": "Rough allowances for tied endings, a field in a slab, charge in r²SCAN's bands or a semimetal's gap on the k-mesh. They aren't statistical, and leave out the method's own error."}, "search": ["the learned potential PET-MAD, with D3's dispersion, relaxed 32 placings, and has a work of separation of 0.79 J/m² for this one", "GeTe ends, before relaxing and in one cell of its face, in GeTe, GeTe at 3.0 Å", "LaBi ends, before relaxing and in one cell of its face, in LaBi, LaBi at 3.3 Å"], "other_endings": [], "bonding": "shortest distance across 2.88 Å (Bi–Ge, the film's atom first); contacts within 1.17 times their covalent radii and 0.7 Å of both atoms' shortest: Bi–Ge 4.5 per nm² at 2.88–2.93 Å, La–Ge 5.7 per nm² at 3.10–3.55 Å, La–Te 6.8 per nm² at 3.25–3.76 Å", "structure": {"cell_A": [[4.204, 8.407, 0.0], [-8.407, 4.204, 0.0], [0.0, 0.0, 48.0]], "symbols": "Ge Te Ge Te Ge Te Ge Te Ge Te Ge Te Ge Te Ge Te Ge Te Ge Te Ge Te Ge Te Ge Te Ge Te Ge Te Ge Te Ge Te Ge Te Ge Te Ge Te Ge Te Ge Te Ge Te Ge Te Ge Te Ge Te Ge Te Ge Te Ge Te Ge Te Ge Te Ge Te Ge Te Ge Te Ge Te Ge Te Ge Te Ge Te Ge Te Ge Te La Bi La Bi La Bi La Bi La Bi La Bi La Bi La Bi La Bi La Bi La Bi La Bi La Bi La Bi La Bi La Bi", "substrate_atoms": 80, "positions_from_the_learned_potential_A": [[-2.1, 6.47, 7.21], [-4.2, 4.08, 7.04], [-4.21, 4.3, 9.87], [-2.1, 6.2, 9.99], [-2.1, 6.31, 13.01], [-4.2, 4.2, 13.01], [-4.2, 4.2, 15.98], [-2.1, 6.31, 15.98], [-2.1, 6.31, 18.96], [-4.2, 4.2, 18.96], [-4.2, 4.2, 21.93], [-2.1, 6.31, 21.93], [-2.35, 6.33, 24.89], [-4.15, 4.2, 24.87], [-3.94, 3.67, 28.49], [-2.2, 6.2, 27.75], [-2.1, 10.68, 7.21], [-4.2, 8.29, 7.04], [-4.21, 8.5, 9.87], [-2.1, 10.41, 9.99], [-2.1, 10.51, 13.01], [-4.2, 8.41, 13.01], [-4.2, 8.41, 15.98], [-2.1, 10.51, 15.98], [-2.1, 10.51, 18.96], [-4.2, 8.41, 18.96], [-4.2, 8.41, 21.93], [-2.1, 10.51, 21.93], [-2.28, 10.52, 24.79], [-4.17, 8.43, 24.86], [-4.39, 8.79, 28.42], [-2.04, 10.48, 27.95], [-6.3, 6.47, 7.21], [-4.2, 12.49, 7.04], [-0.0, 0.09, 9.87], [-6.3, 6.2, 9.99], [-6.31, 6.31, 13.01], [0.0, 0.0, 13.01], [0.0, 0.0, 15.98], [-6.31, 6.31, 15.98], [-6.31, 6.31, 18.96], [0.0, 0.0, 18.96], [0.0, 0.0, 21.93], [-6.31, 6.31, 21.93], [-6.39, 6.27, 24.94], [-8.36, 4.21, 24.89], [-7.84, 4.36, 28.51], [-6.24, 6.43, 27.9], [2.1, 6.47, 7.21], [0.0, 4.08, 7.04], [-0.0, 4.3, 9.87], [2.1, 6.2, 9.99], [2.1, 6.31, 13.01], [0.0, 4.2, 13.01], [0.0, 4.2, 15.98], [2.1, 6.31, 15.98], [2.1, 6.31, 18.96], [0.0, 4.2, 18.96], [0.0, 4.2, 21.93], [2.1, 6.31, 21.93], [1.96, 6.38, 24.97], [0.05, 4.21, 24.95], [-0.24, 4.16, 27.61], [1.97, 6.3, 27.9], [-2.1, 2.27, 7.21], [0.0, 8.29, 7.04], [-0.0, 8.5, 9.87], [-2.1, 2.0, 9.99], [-2.1, 2.1, 13.01], [0.0, 8.41, 13.01], [0.0, 8.41, 15.98], [-2.1, 2.1, 15.98], [-2.1, 2.1, 18.96], [0.0, 8.41, 18.96], [0.0, 8.41, 21.93], [-2.1, 2.1, 21.93], [-2.3, 2.02, 24.88], [0.02, 8.39, 24.86], [-0.37, 8.09, 28.44], [-2.03, 1.96, 27.72], [-0.8, 7.24, 40.83], [0.25, 4.09, 40.96], [-3.95, 6.18, 37.68], [-0.8, 7.23, 37.62], [-0.78, 7.22, 34.36], [-3.96, 6.19, 34.27], [-4.01, 6.19, 30.52], [-0.82, 7.23, 31.14], [-2.9, 3.04, 40.83], [2.35, 8.29, 40.96], [-1.85, 10.39, 37.68], [-2.9, 3.03, 37.62], [-2.88, 3.06, 34.35], [-1.84, 10.39, 34.41], [-1.8, 10.4, 31.17], [-2.88, 3.11, 31.14], [-5.0, 9.34, 40.83], [-3.95, 6.19, 40.96], [0.25, 4.08, 37.68], [-5.0, 9.34, 37.62], [-5.01, 9.33, 34.37], [0.26, 4.09, 34.23], [0.42, 4.08, 30.56], [-4.93, 9.35, 31.17], [-7.11, 5.14, 40.83], [-1.85, 10.39, 40.96], [2.36, 8.28, 37.68], [-7.11, 5.13, 37.62], [-7.12, 5.15, 34.38], [2.35, 8.29, 34.27], [2.29, 8.32, 30.52], [-7.18, 5.08, 31.2]], "relaxed_positions_A": [[-2.1, 6.47, 7.21], [-4.2, 4.08, 7.04], [-4.21, 4.3, 9.87], [-2.1, 6.2, 9.99], [-2.1, 6.31, 13.01], [-4.2, 4.2, 13.01], [-4.2, 4.2, 15.98], [-2.1, 6.31, 15.98], [-2.1, 6.31, 18.96], [-4.2, 4.2, 18.96], [-4.2, 4.2, 21.93], [-2.1, 6.31, 21.93], [-2.16, 6.37, 24.86], [-4.2, 4.18, 24.92], [-3.9, 3.72, 28.44], [-2.21, 6.21, 27.81], [-2.1, 10.68, 7.21], [-4.2, 8.29, 7.04], [-4.21, 8.5, 9.87], [-2.1, 10.41, 9.99], [-2.1, 10.51, 13.01], [-4.2, 8.41, 13.01], [-4.2, 8.41, 15.98], [-2.1, 10.51, 15.98], [-2.1, 10.51, 18.96], [-4.2, 8.41, 18.96], [-4.2, 8.41, 21.93], [-2.1, 10.51, 21.93], [-2.03, 10.53, 24.78], [-4.22, 8.43, 24.91], [-4.36, 8.78, 28.39], [-2.01, 10.49, 27.97], [-6.3, 6.47, 7.21], [-4.2, 12.49, 7.04], [-0.0, 0.09, 9.87], [-6.3, 6.2, 9.99], [-6.31, 6.31, 13.01], [0.0, 0.0, 13.01], [0.0, 0.0, 15.98], [-6.31, 6.31, 15.98], [-6.31, 6.31, 18.96], [0.0, 0.0, 18.96], [0.0, 0.0, 21.93], [-6.31, 6.31, 21.93], [-6.17, 6.3, 24.94], [-8.4, 4.2, 24.92], [-7.86, 4.36, 28.46], [-6.18, 6.44, 27.95], [2.1, 6.47, 7.21], [0.0, 4.08, 7.04], [-0.0, 4.3, 9.87], [2.1, 6.2, 9.99], [2.1, 6.31, 13.01], [0.0, 4.2, 13.01], [0.0, 4.2, 15.98], [2.1, 6.31, 15.98], [2.1, 6.31, 18.96], [0.0, 4.2, 18.96], [0.0, 4.2, 21.93], [2.1, 6.31, 21.93], [2.18, 6.4, 24.92], [-0.04, 4.19, 24.95], [-0.17, 4.17, 27.61], [2.01, 6.34, 27.93], [-2.1, 2.27, 7.21], [0.0, 8.29, 7.04], [-0.0, 8.5, 9.87], [-2.1, 2.0, 9.99], [-2.1, 2.1, 13.01], [0.0, 8.41, 13.01], [0.0, 8.41, 15.98], [-2.1, 2.1, 15.98], [-2.1, 2.1, 18.96], [0.0, 8.41, 18.96], [0.0, 8.41, 21.93], [-2.1, 2.1, 21.93], [-2.09, 2.0, 24.88], [-0.03, 8.39, 24.9], [-0.32, 8.09, 28.38], [-1.98, 1.92, 27.81], [-0.8, 7.26, 40.85], [0.25, 4.1, 40.98], [-3.95, 6.2, 37.7], [-0.8, 7.25, 37.64], [-0.78, 7.24, 34.37], [-3.95, 6.2, 34.3], [-3.97, 6.18, 30.73], [-0.78, 7.26, 31.13], [-2.9, 3.05, 40.85], [2.35, 8.31, 40.98], [-1.85, 10.4, 37.7], [-2.9, 3.05, 37.64], [-2.88, 3.06, 34.38], [-1.84, 10.4, 34.44], [-1.81, 10.41, 31.21], [-2.88, 3.1, 31.12], [-5.0, 9.36, 40.85], [-3.95, 6.2, 40.98], [0.26, 4.1, 37.7], [-5.0, 9.35, 37.64], [-5.01, 9.34, 34.39], [0.26, 4.1, 34.23], [0.4, 4.1, 30.65], [-4.91, 9.34, 31.17], [-7.1, 5.15, 40.85], [-1.85, 10.41, 40.98], [2.36, 8.3, 37.7], [-7.11, 5.15, 37.64], [-7.11, 5.16, 34.39], [2.35, 8.3, 34.3], [2.34, 8.31, 30.72], [-7.15, 5.09, 31.17]], "largest_force_eV_per_A": 0.057}, "notes_on_the_results": {"warnings": ["The Fermi level has reached r²SCAN's own valence band, whose carriers hold it back, so the barriers are less sure. The edges are read just behind the relaxed atoms.", "A negative barrier's size isn't reliable, since the edges were corrected after the charge had settled, and the k-mesh misses the band's extremum. It means that there is little or no barrier, and that the other is about the gap.", "LaBi has few states at its Fermi level, which its faces, strain or doping can therefore move, and it's calculated without spin–orbit coupling. On this k-mesh its slab shows a gap of 0.19 eV, within which that level is unsure, and the standard errors allow half of it."]}, "run_times": ["structure search with the learned potential PET-MAD and D3 (112 atoms): 128 s on 16 vCPUs (AMD EPYC).", "r²SCAN+rVV10 potentials and edges of a bulk crystal in our DFT code (2 atoms): 3 s on 16 vCPUs (AMD EPYC).", "HSE06 band edges of a bulk crystal in our DFT code (2 atoms): 5 s on 16 vCPUs (AMD EPYC).", "r²SCAN+rVV10 relaxation of a slab in our DFT code, 3 runs (32 to 112 atoms): 19 to 306 s each on 16 vCPUs (AMD EPYC, Intel Xeon).", "r²SCAN+rVV10 single point of a slab in our DFT code, 2 runs (80 to 112 atoms): 167 to 308 s each on 60 vCPUs (Intel Xeon).", "r²SCAN+rVV10 single point of a slab in our DFT code (32 atoms): 74 s on 16 vCPUs (Intel Xeon)."]}